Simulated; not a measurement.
{"title": "Ordered monolayers of R–OH (R = octyl) on bare tetragonal SrTiO₃(001), TiO₂-ended", "method": "Plane-wave PAW DFT in VASP 6.6.1, at 0 K with no vibrations. rev-vdW-DF2 relaxed the structures, and r²SCAN+rVV10, optB88-vdW and BEEF-vdW are single points on those. The three vdW-DFs use VASP's recommended PAW datasets at 500 eV, and r²SCAN+rVV10 harder ones at 600 eV. The single points have real-space projectors, a dipole correction and on a metal a finer mesh of k-points than the relaxations. Smearing is Gaussian, of 0.15 eV on a metal and otherwise 0.03, and energies are extrapolated to none. At each density, rigid molecules with extended chains were packed from random starts, the learned potential PET-MAD-S with D3 relaxed and varied the best of those, and DFT relaxed the lowest few. The free molecule is the lowest of up to four conformers, with its chain extended. A second search on the potential began from the lowest arrangements of the heads and their protons that it had found with ethyl tails. Where a layer seemed to lie too high it had a further start, which was built from a like layer with another tail or on a like face, or came from a longer search on the potential.", "known_errors": "This kind of calculation missed our marks against measured monolayers, each of which was compared at its measured density, or else at the one with the lowest energy per molecule. For 33 layers the change of work function was off by 0.5 to 0.6 eV (69 to 87%, by the functional), mostly too negative, which is about as poor as guessing one value. Only 8 of those were measured from a clean face, and there rev-vdW-DF2 was off by 0.4 eV (56%). The tilts of 22 were off by 23° (109%), mostly too large. The thicknesses of 13 were off by 18%, and the densities of 18 by 19%, both mostly too small. The energies are unchecked. A second, harder search of 55 random layers found a packing over 0.1 eV lower for 3 of them, by up to 0.3 eV (16%). It moved their changes of work function, which depend strongly on the packing, by about 0.14 eV (12%) on average, and by up to 1.6 eV. Finer k-points moved 16 layers' energies by at most 0.02 eV (0.3% on average). The layer is a perfect crystal with at most three molecules in its cell, on a flat face. So small a cell can space the heads unevenly, which overstates a layer's crowding. A real layer has disordered chains, domains and pinholes, and may rebuild the face, as thiolates do on Cu, Ag and Au by binding adatoms. The search started from the stated form of the head, with acidic protons free to move, so another form may be lower. No barrier to forming the layer, or to its falling apart, was calculated. The energies leave out the entropy that a gas loses on binding, and any solvent, so they don't by themselves say which density forms. ", "face": {"name": "bare tetragonal SrTiO₃(001), TiO₂-ended", "made": "The slab was cut from the bulk crystal, with 5 planes, of which the lowest 2 are held. Its back is bare and relaxed. It keeps the lattice constants of r²SCAN+rVV10, and was relaxed again in each layer's own cell.", "caveat": "This slab is the plain cut of the crystal's low-temperature form, and leaves out any reconstruction of the real face."}, "molecule": {"formula": "C₈H₁₈O", "smiles": "OCCCCCCCC", "R": "octyl"}, "equation": "R–OH → RO* + H*", "notation": "* marks what is on the face, and a negative energy is downhill from the clean face and the gas. The H* is on one of the face's anions. A tilt is from the face's normal, and the thickness runs from the clean face's highest atom to each molecule's highest, both other than H, and is averaged over the cell's molecules. The change of work function is that of the vacuum level over the face, against that under the slab. It leaves out band bending.", "layers": [{"molecules_per_nm²": 4.95, "area_per_molecule_Å²": 20.2, "molecules_in_the_cell": 3, "k_points": "3×2", "energy_of_the_equation_per_molecule_eV": {"rev-vdW-DF2": -1.91, "r²SCAN+rVV10": -2.05, "optB88-vdW": -2.25, "BEEF-vdW": -1.56}, "energy_per_area_in_rev-vdW-DF2_eV_per_nm²": -9.5, "change_of_work_function_eV": {"rev-vdW-DF2": -1.21, "r²SCAN+rVV10": -1.11, "optB88-vdW": -1.2, "BEEF-vdW": -1.16}, "tilt_of_each_tail_degrees": [30, 32, 31], "thickness_Å": 10.6, "gauche_bonds_within_the_cell's_tails": 0, "each_molecule's_bonds_to_the_face_Å": ["O–Ti 2.14", "O–Ti 1.86", "O–Ti 1.91"], "packings_relaxed_with_the_potential": 475, "DFT's_other_packings_above_it_eV_per_molecule": [0.04, 0.15, 0.19], "notes_on_the_results": {"doubts": ["Protons moved as it relaxed. In each cell the molecules have given 2 to the face, where by the equation they give 3. The values are of the relaxed structure."]}}, {"molecules_per_nm²": 3.3, "area_per_molecule_Å²": 30.3, "molecules_in_the_cell": 1, "k_points": "3×3", "energy_of_the_equation_per_molecule_eV": {"rev-vdW-DF2": -2.0, "r²SCAN+rVV10": -2.16, "optB88-vdW": -2.35, "BEEF-vdW": -1.73}, "energy_per_area_in_rev-vdW-DF2_eV_per_nm²": -6.6, "change_of_work_function_eV": {"rev-vdW-DF2": -0.68, "r²SCAN+rVV10": -0.57, "optB88-vdW": -0.67, "BEEF-vdW": -0.62}, "tilt_of_each_tail_degrees": [56], "thickness_Å": 7.6, "gauche_bonds_within_the_cell's_tails": 0, "each_molecule's_bonds_to_the_face_Å": ["O–Ti 1.82"], "packings_relaxed_with_the_potential": 181, "DFT's_other_packings_above_it_eV_per_molecule": [0.01, 0.06]}], "between_the_densities": {"molecules_per_nm²_with_the_lowest_energy_per_molecule": {"rev-vdW-DF2": 3.3, "r²SCAN+rVV10": 3.3, "optB88-vdW": 3.3, "BEEF-vdW": 3.3}, "one_density_is_within_0.05_eV_of_the_lowest_in_every_method": true, "energy_of_each_added_molecule_eV": {"from 3.30 to 4.95 per nm²": {"rev-vdW-DF2": -1.7, "r²SCAN+rVV10": -1.8, "optB88-vdW": -2.1, "BEEF-vdW": -1.2}}, "note": "An added molecule's energy is a small difference between two layers, which magnifies their errors several times."}, "structure_of_one_layer": {"molecules_per_nm²": 4.95, "cell_Å": [[5.502, 0.0, 0.0], [0.0, 11.005, 0.0], [0.0, 0.0, 36.0]], "atoms_Å": ["Ti 2.75 2.67 1.09 held", "Ti 5.50 10.92 1.09 held", "O 1.37 1.44 1.02 held", "O 4.13 4.18 1.00 held", "O 4.11 1.43 1.01 held", "O 1.38 4.19 1.01 held", "Sr 5.50 2.71 2.84 held", "Sr 2.74 10.96 2.84 held", "O 2.76 2.79 2.94 held", "O 5.49 0.02 2.94 held", "Ti 5.47 11.00 4.93", "Ti 2.72 2.72 4.87", "O 4.04 4.19 4.99", "O 1.47 1.30 4.85", "O 1.32 4.04 4.96", "O 4.22 1.48 4.85", "Sr 2.68 10.92 6.81", "Sr 5.46 2.83 6.80", "O 0.00 0.26 6.94", "O 2.76 2.53 6.92", "Ti 2.77 2.88 8.71", "Ti 5.49 10.80 8.81", "O 1.87 1.16 9.20", "O 4.08 4.18 8.64", "O 4.57 1.61 9.27", "O 1.31 3.92 8.78", "Ti 2.75 8.17 1.09 held", "Ti 5.50 5.42 1.09 held", "O 1.37 6.94 1.02 held", "O 4.13 9.68 1.00 held", "O 4.11 6.93 1.01 held", "O 1.38 9.69 1.01 held", "Sr 5.50 8.21 2.84 held", "Sr 2.74 5.46 2.84 held", "O 2.76 8.29 2.94 held", "O 5.49 5.52 2.94 held", "Ti 5.47 5.50 4.98", "Ti 2.72 8.20 4.97", "O 4.06 9.74 4.98", "O 1.46 6.80 4.86", "O 1.29 9.58 4.99", "O 4.22 6.97 4.86", "Sr 2.71 5.55 6.91", "Sr 5.45 8.16 6.90", "O 0.02 5.56 6.87", "O 2.77 8.15 6.85", "Ti 2.68 8.17 8.96", "Ti 5.45 5.57 9.04", "O 1.43 6.76 8.86", "O 4.02 9.79 8.71", "O 4.16 6.97 8.86", "O 1.30 9.55 8.53", "O 0.48 10.42 10.85", "C 0.31 11.15 12.08", "C -0.94 10.69 12.82", "C -0.89 10.98 14.32", "C -2.05 10.33 15.07", "C -1.97 10.48 16.59", "C -3.12 9.80 17.33", "C -3.05 9.97 18.84", "C -4.28 9.42 19.56", "H 0.27 12.23 11.83", "H 1.21 10.99 12.70", "H -1.03 9.60 12.67", "H -1.84 11.13 12.36", "H -0.88 12.07 14.51", "H 0.06 10.59 14.73", "H -3.01 10.75 14.72", "H -2.08 9.25 14.82", "H -1.93 11.55 16.86", "H -1.01 10.05 16.94", "H -3.14 8.72 17.08", "H -4.08 10.22 16.95", "H -2.14 9.48 19.22", "H -2.94 11.05 19.08", "H -5.20 9.93 19.23", "H -4.41 8.34 19.35", "H -4.21 9.53 20.65", "O 5.25 5.22 10.86", "C 4.32 4.37 11.50", "C 4.30 4.50 13.02", "C 3.19 3.63 13.61", "C 3.10 3.70 15.14", "C 1.94 2.91 15.73", "C 1.84 2.99 17.25", "C 0.64 2.22 17.82", "C 0.53 2.31 19.34", "H 4.55 3.31 11.25", "H 3.30 4.59 11.11", "H 4.15 5.56 13.30", "H 5.28 4.19 13.43", "H 3.33 2.58 13.30", "H 2.22 3.95 13.18", "H 4.05 3.34 15.58", "H 3.01 4.76 15.45", "H 2.02 1.85 15.42", "H 0.99 3.27 15.28", "H 1.77 4.05 17.56", "H 2.77 2.61 17.71", "H -0.28 2.61 17.36", "H 0.71 1.16 17.51", "H 1.43 1.91 19.83", "H 0.40 3.35 19.67", "H -0.34 1.74 19.71", "O 2.41 8.56 10.81", "C 2.44 7.59 11.85", "C 1.36 7.88 12.87", "C 1.40 6.96 14.09", "C 0.30 7.31 15.10", "C 0.26 6.37 16.31", "C -0.86 6.72 17.29", "C -0.94 5.75 18.48", "C -2.06 6.09 19.46", "H 3.45 7.61 12.32", "H 2.30 6.58 11.42", "H 0.38 7.78 12.37", "H 1.46 8.92 13.22", "H 2.39 7.03 14.59", "H 1.28 5.91 13.77", "H 0.44 8.35 15.44", "H -0.68 7.28 14.59", "H 1.23 6.41 16.83", "H 0.13 5.33 15.96", "H -1.83 6.71 16.76", "H -0.72 7.75 17.67", "H -1.09 4.73 18.09", "H 0.03 5.75 19.01", "H -1.90 7.09 19.91", "H -3.04 6.10 18.95", "H -2.11 5.36 20.28", "H 5.24 2.24 9.59", "H 2.44 0.53 9.69", "H 1.20 9.69 10.92"]}, "run_times": ["rev-vdW-DF2 relaxation of a molecule in VASP, with the learned potential PET-MAD-S choosing the steps, 2 runs (27 atoms): 233 to 370 s each on 32 vCPUs (AMD EPYC).", "single points of a molecule in VASP, in rev-vdW-DF2, optB88-vdW, BEEF-vdW (27 atoms): 374 s on 32 vCPUs (AMD EPYC).", "single points of a molecule in VASP, in r²SCAN+rVV10 (27 atoms): 314 s on 32 vCPUs (Intel Xeon).", "search over packings with the learned potential PET-MAD-S and D3, 6 runs (79 to 133 atoms): 686 to 1,345 s each on 32 vCPUs (AMD EPYC, Intel Xeon).", "rev-vdW-DF2 relaxation in VASP, with the learned potential PET-MAD-S choosing the steps, 10 runs (52 to 133 atoms): 249 to 1,034 s each on 32 vCPUs (AMD EPYC, Intel Xeon).", "single points in VASP, in rev-vdW-DF2, optB88-vdW, BEEF-vdW, 3 runs (52 to 133 atoms): 285 to 2,656 s each on 32 vCPUs (AMD EPYC).", "single points in VASP, in r²SCAN+rVV10, 4 runs (26 to 133 atoms): 426 to 1,202 s each on 32 vCPUs (AMD EPYC, Intel Xeon).", "single points in VASP, in rev-vdW-DF2, with spin, 2 runs (53 to 133 atoms): 261 to 1,130 s each on 32 vCPUs (AMD EPYC).", "search over packings with the learned potential PET-MAD-S and D3, 6 runs (35 to 53 atoms): 126 to 339 s each on 16 vCPUs (AMD EPYC, Intel Xeon).", "rev-vdW-DF2 relaxation in VASP, with the learned potential PET-MAD-S choosing the steps, 2 runs (26 atoms): 251 to 533 s each on 16 vCPUs (AMD EPYC, Intel Xeon).", "single points in VASP, in rev-vdW-DF2, optB88-vdW, BEEF-vdW (26 atoms): 479 s on 16 vCPUs (AMD EPYC)."]}